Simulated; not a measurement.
{"reaction": "Rh(C2H4)(acac) + SiH2Cl2 → RhH(SiHCl2)(C2H4)(acac)", "what": "Oxidative addition in the gas: the metal inserts into the Si–H bond of SiH2Cl2.", "abbreviations": {"acac": "acetylacetonate, C5H7O2"}, "about": "One reaction of two uncharged molecules in the gas. The first is a precursor for atomic layer or chemical vapour deposition, a fragment of one or the product of its earlier exchanges, and the other a co-reactant, etchant, by-product or radical that it may meet. Such reactions run where doses overlap, and are only analogues of those on a surface. The reaction was listed by rule, so the same pair may react faster in another way, and its molecules may never have been made. Each is taken as a monomer, though some, such as BH3 and many of Al's, dimerise. Formulas show which atoms are joined, and no multiple bonds.", "method": {"program": "PySCF 2.15.1, in Gaussian basis sets with density fitting. Elements beyond Kr have scalar-relativistic core potentials, and lighter ones no relativity.", "search": "The learned potential OrbMol-v2 searched each molecule's shapes, conformers and spins. It sought the path from random guesses with the bonds half made, and by drawing the free molecules together, and followed each saddle down on both sides. Isomers of one complex are taken to interconvert freely.", "structures": "The lowest few forms of each molecule and the lowest path's saddles were relaxed in ωB97X-D3(BJ), in def2-TZVP with def2-SVP on C and H. So were that path's intermediates, and the reactants' complex and the deepest one where the potential binds them by over 34 kJ/mol, in one whole spin. That functional also gave the harmonic vibrations (by finite differences), the dipoles, the Mayer bond orders and the Hirshfeld charges, whose free atoms are spherical, spin-restricted Hartree–Fock ones.", "energies": "Single points on those structures in def2-TZVPD, with no counterpoise correction. ωB97M-V is the main method, and each molecule has the spin that is lowest in it. Open shells are unrestricted, and so is a singlet saddle, pair's complex or molecule with a partly filled d shell, where ωB97X-D3(BJ) finds that lower. Those states were tested for stability only in that functional, from which the others start. The d⁰ molecules of Cr, Ru and Os were tested too, unless a doubt says otherwise, but are taken as open shells only where all four functionals prefer that by 8 kJ/mol or more, since exact exchange favours it. Other singlet molecules are restricted and untested. r²SCAN has no exact exchange, and usually puts barriers too low. Spin–orbit coupling is left out, but for the levels of free O, OH and halogen atoms, which are from separate first-order PBE0 runs in our DFT code.", "thermal_terms": "Ideal gases at 1 bar, of rigid rotors with unscaled harmonic vibrations, each in one conformer. The entropy of modes under about 100 cm⁻¹ is damped by Grimme's formula. All the methods share these terms.", "rates": "Transition-state theory from the free reactants over each saddle, with Eckart's tunnelling. That is in series with their meeting, as hard spheres 5 Å across, and with the products' parting, by detailed balance with such a meeting (or for a single product, with its falling apart at kT/h). They're forward rates, in the limit of high pressure, with any complex in a steady state. An error of 10 kJ/mol changes one eightfold at 300 °C. The shared entropies' error can be tenfold too, and isn't in the spread."}, "known_errors": ["Against measurements on small molecules, ωB97M-V missed three of our five marks. Its reaction enthalpies are off by 7 kJ/mol on average (8%) in 27 cases with no transition metal, which passed, and by 20 (24%) in 14 with one, which missed. Its 16 rates of abstraction are off threefold on average, which passed. Its 12 other rates are off twentyfold, and their changes between like cases by 106%, which missed. The worst are its only two of transition metals: Ti(NMe2)4 with NH3 is ten million times too slow, for no known reason, and Fe(CO)4 with H2, which changes spin, 20,000 times too fast. Its 20 activation energies are off by 7 kJ/mol (42%), which missed. In that order CCSD(T), which lacks that Ti case, is off by 6%, 16%, elevenfold, eightfold and 21%. Four more cases have no calculated rate. Nearly all the rates are of silanes and germanes, and none is of Mo, W, Ru, Rh or Ir, nor of an exchange between centres, a silylation, an addition to an oxo or a transfer of O.", "In 47 random cases with a rate, most of them small, a separate search from other random starts gave one over ten times higher in 1 (2%), by 300,000 times, and over ten times lower in 2.", "DFT refines only the potential's lowest saddle for a stage, unless that fails. "], "molecules": {"Rh(C2H4)(acac)": {"spin": "singlet", "other_spins_over_it_kJ_mol": {"triplet": {"ωB97M-V": 33.1, "PW6B95-D3(BJ)": 39.2, "PBE0-D3(BJ)": 32.6, "r²SCAN-D4": 37.9}}, "charges_e": ["Rh +0.33"], "dipole_D": 1.58, "symmetry_number": 1}, "SiH2Cl2": {"spin": "singlet", "reacting_bonds": ["Si–H 1.47 Å, order 0.94"], "charges_e": ["Si +0.35"], "dipole_D": 1.23, "symmetry_number": 2}, "RhH(SiHCl2)(C2H4)(acac)": {"spin": "singlet", "reacting_bonds": ["Rh–Si 2.23 Å, order 0.92", "Rh–H 1.57 Å, order 0.65"], "charges_e": ["Rh +0.30"], "dipole_D": 4.39, "symmetry_number": 1}}, "the_parted_bond_in_the_product": "Si–H 1.86 Å, order 0.33", "reaction_enthalpy_at_298_K_kJ_mol": {"ωB97M-V": -171.6, "PW6B95-D3(BJ)": -171.2, "PBE0-D3(BJ)": -183.7, "r²SCAN-D4": -200.1, "range": "28.9 kJ/mol, 16% of their mean size", "signs": "agree"}, "of_which_zero_point_kJ_mol": 8.2, "reaction_entropy_at_298_K_J_mol_K": -181.4, "ωB97M-V_reaction_free_energy_at_1_bar_kJ_mol": {"100 °C": -103.2, "200 °C": -84.1, "300 °C": -65.1, "400 °C": -46.2}, "paths": [{"whole_spin": "singlet", "tries": 88, "path": "The lowest found. A lower one may exist.", "stages": [{"no_barrier": "On the potential the free reactants can fall together into the product with no barrier. ωB97X-D3(BJ) single points at 19 places on that approach, from +4 to -193 kJ/mol over those molecules in their lowest spins, show none over 4 kJ/mol, though one between two of them wouldn't show, and that functional and basis tend to bind more than ωB97M-V does."}], "lowest_complexes_found": [{"what": "the reactants' complex", "enthalpy_over_the_free_reactants_at_298_K_kJ_mol": {"ωB97M-V": -80.2, "PW6B95-D3(BJ)": -79.6, "PBE0-D3(BJ)": -80.9, "r²SCAN-D4": -83.3, "range": "3.7 kJ/mol, 5% of their mean size", "signs": "agree"}, "entropy_at_298_K_J_mol_K": -180.9, "parting": ["Si–H 1.47 Å, order 0.95"], "forming": ["Rh–Si 3.33 Å, order 0.00", "Rh–H 3.83 Å, order 0.00"], "other_bonds_between_the_two": ["Rh–Cl 2.36 Å, order 0.46", "O–Si 2.17 Å, order 0.28"], "charge_on_the_first_reactants_atoms_e": 0.04}]}], "rates": {"no_saddle": "The methods enter only by the reaction's free energy, so their agreement says nothing of the rate's error.", "°C": [100, 200, 300, 400], "log10_rate_constant_cm3_per_molecule_and_s": {"hard spheres": [-9.6, -9.5, -9.5, -9.5]}, "ωB97M-V_log10_chance_per_collision": [0.0, 0.0, 0.0, 0.0], "ωB97M-V_limited_at_300_°C_by": "the reactants' meeting, so this is only a ceiling, and the need to line up can make the real rate far lower"}, "doubts": ["A single product has to lose its energy in collisions, so at a reactor's low pressure the rate can be far lower, or the product may fall apart in another way."], "notes_on_the_results": {"doubts": ["In the product the parted bond is only 0.39 Å longer than it was, so some of it remains, as a bridge or as in a σ complex."]}, "run_times": ["search over shapes, conformers and spins, with the learned potential OrbMol-v2, 2 runs (5 to 21 atoms): 13 to 115 s each on 4 vCPUs (AMD EPYC, Intel Xeon).", "ωB97X-D3(BJ) relaxations and vibrations, and single points in four functionals, in PySCF (21 atoms): 4,312 s on 8 vCPUs (AMD EPYC).", "ωB97X-D3(BJ) relaxations and vibrations, and single points in four functionals, in PySCF (5 atoms): 66 s on 4 vCPUs (AMD EPYC).", "search over shapes, conformers and spins, with the learned potential OrbMol-v2 (26 atoms): 165 s on 16 vCPUs (AMD EPYC).", "ωB97X-D3(BJ) relaxations and vibrations, and single points in four functionals, in PySCF (26 atoms): 5,655 s on 16 vCPUs (AMD EPYC).", "search for a reaction's path, with the learned potential OrbMol-v2 (26 atoms): 1,474 s on 16 vCPUs (AMD EPYC).", "ωB97X-D3(BJ) single points along a path, in PySCF (26 atoms): 2,642 s on 16 vCPUs (AMD EPYC).", "ωB97X-D3(BJ) relaxation of a complex, its vibrations, and single points in four functionals, in PySCF (26 atoms): 4,628 s on 16 vCPUs (AMD EPYC)."]}